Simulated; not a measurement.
{"series": "Adsorbed atoms at the A step (close-packed, with a square microfacet) on Pt(111)", "what_changes": "the guest", "about": "These values are gathered from the members' own records, and the series may have further members that aren't given here. A pair of members is compared in the methods that have both. The methods disagree on it if two put it in opposite orders, each by more than any stated margin, and it's otherwise too close to tell if one is within that margin. Signs are counted likewise. A percentage is null where the mean size is within the margin. Agreement between methods doesn't show that they're right.", "quantities": [{"quantity": "the binding to the step, in eV", "methods_and_checks": ["Single points in VASP on PBEsol's structures, each stretched to the method's own bulk lattice, at 0 K and with no reconstruction. The method missed our check of whether guests gather at steps: r²SCAN+rVV10 matched 27 of 29 observations on our usual k-mesh, but so does always guessing steps. The cell's size is the largest numerical error that we found. In PBEsol tests of guests on Cu, Mo and Ru, terraces about 1.5 times as wide moved the binding by 0.01 to 0.12 eV, which is 5 to 40% of those over 0.1 eV."], "members": [{"member": "H", "note": "The single points leave forces of up to 0.40 eV/Å in r²SCAN+rVV10 and 0.57 eV/Å in RPBE, so relaxing further in those methods would change the energy more than usual. This metal is nearly magnetic, and spin wasn't tried, so r²SCAN+rVV10's values may not be of its lowest state.", "r²SCAN+rVV10": 0.15, "PBEsol": 0.19, "RPBE": 0.16}, {"member": "S", "note": "This metal is nearly magnetic, and spin wasn't tried, so r²SCAN+rVV10's values may not be of its lowest state.", "r²SCAN+rVV10": 0.12, "PBEsol": 0.15, "RPBE": 0.15}], "agreement": {"margin": 0.05, "all methods": {"on_each_member's_sign": {"agree": 2, "disagree": 0}, "on_each_pair's_order": {"agree": 0, "disagree": 0, "too_close_to_tell": 1}}, "PBEsol against r²SCAN+rVV10": {"on_each_member's_sign": {"agree": 2, "disagree": 0}, "on_each_pair's_order": {"agree": 0, "disagree": 0, "too_close_to_tell": 1}, "mean_difference": 0.035, "mean_absolute_difference_as_percent_of_the_mean_size": 25.9, "mean_absolute_difference_in_changes_between_members_as_percent_of_their_mean_size": null}, "RPBE against r²SCAN+rVV10": {"on_each_member's_sign": {"agree": 2, "disagree": 0}, "on_each_pair's_order": {"agree": 0, "disagree": 0, "too_close_to_tell": 1}, "mean_difference": 0.02, "mean_absolute_difference_as_percent_of_the_mean_size": 14.8, "mean_absolute_difference_in_changes_between_members_as_percent_of_their_mean_size": null}}}]}